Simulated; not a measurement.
{"formula": "AuIr2Te4", "space_group": "Fd-3m", "property": "Bader charges", "method": {"name": "r²SCAN+rVV10, with Bader's analysis of the density", "program": "our DFT code", "known_error": "In our tests on over 100 crystals, our DFT code's and VASP's mean charges of an element differed by 0.01 e in the median, and by about 0.3 e at most, in perchlorates, where our DFT code's match a calculation with all the electrons."}, "notes": ["A Bader charge is not an oxidation state: in a salt it's usually smaller, and in an alloy it also counts how the atoms share the space.", "Our own script averages the atoms' charges, and gives any maximum of the density on a bond between two like atoms of a non-metal or metalloid to those atoms.", "Electrons between the atoms, as in an electride, count as an atom's unless the density has a maximum there.", "The values leave out spin–orbit coupling."], "structure": {"origin_choice": 2, "cell": {"a": 11.195}, "sites": [["Au", "8a", 0.125, 0.125, 0.125], ["Ir", "16d", 0.5, 0.5, 0.5], ["Te", "32e", 0.264, 0.264, 0.264]], "relaxed_in": "r²SCAN+rVV10", "starting_structure": "a guess, made by putting other elements into another crystal's structure, and relaxing or resizing it with learned potentials"}, "values": {"mean_charges_e": {"Au": -0.31, "Ir": -0.38, "Te": 0.27}, "mean_basin_volumes_Å3": {"Au": 28.9, "Ir": 20.2, "Te": 26.5}}, "ground_state": {"method": "r²SCAN+rVV10", "program": "our DFT code", "energy_above_hull_meV_per_atom": 29, "magnetic_order": "none"}, "notes_on_the_results": {"notes": ["The remaining notes are on the crystal's structure and ground state.", "Spin–orbit coupling takes the ground state's density of states at the Fermi level from 0.48 to 0.34 per eV per atom."]}, "run_times": {"this_property": ["Our DFT code, r²SCAN+rVV10 single point with Bader charges (14 atoms, 7×7×7 k-mesh): 42 s on 4 vCPUs (AMD EPYC)."]}}